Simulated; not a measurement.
{"reaction": "Pt(MeCp)(CH3)3 + HN(CH3)2 → Pt(N(CH3)2)(MeCp)(CH3)2 + CH4", "what": "Protolysis in the gas: the N(CH3)2 of HN(CH3)2 takes the place of CH3 on Pt, and that leaves with its H.", "abbreviations": {"MeCp": "methylcyclopentadienyl, C6H7"}, "about": "One reaction of two uncharged molecules in the gas. The first is a precursor for atomic layer or chemical vapour deposition, a fragment of one or the product of its earlier exchanges, and the other a co-reactant, etchant, by-product or radical that it may meet. Such reactions run where doses overlap, and are only analogues of those on a surface. The reaction was listed by rule, so the same pair may react faster in another way, and its molecules may never have been made. Each is taken as a monomer, though some, such as BH3 and many of Al's, dimerise. Formulas show which atoms are joined, and no multiple bonds.", "method": {"program": "PySCF 2.15.1, in Gaussian basis sets with density fitting. Elements beyond Kr have scalar-relativistic core potentials, and lighter ones no relativity.", "search": "The learned potential OrbMol-v2 searched each molecule's shapes, conformers and spins. It sought the path from random guesses with the bonds half made, and by drawing the free molecules together, and followed each saddle down on both sides. Isomers of one complex are taken to interconvert freely.", "structures": "The lowest few forms of each molecule and the lowest path's saddles were relaxed in ωB97X-D3(BJ), in def2-TZVP with def2-SVP on C and H. So were that path's intermediates, and the reactants' complex and the deepest one where the potential binds them by over 34 kJ/mol, in one whole spin. That functional also gave the harmonic vibrations (by finite differences), the dipoles, the Mayer bond orders and the Hirshfeld charges, whose free atoms are spherical, spin-restricted Hartree–Fock ones.", "energies": "Single points on those structures in def2-TZVPD, with no counterpoise correction. ωB97M-V is the main method, and each molecule has the spin that is lowest in it. Open shells are unrestricted, and so is a singlet saddle, pair's complex or molecule with a partly filled d shell, where ωB97X-D3(BJ) finds that lower. Those states were tested for stability only in that functional, from which the others start. The d⁰ molecules of Cr, Ru and Os were tested too, unless a doubt says otherwise, but are taken as open shells only where all four functionals prefer that by 8 kJ/mol or more, since exact exchange favours it. Other singlet molecules are restricted and untested. r²SCAN has no exact exchange, and usually puts barriers too low. Spin–orbit coupling is left out, but for the levels of free O, OH and halogen atoms, which are from separate first-order PBE0 runs in our DFT code.", "thermal_terms": "Ideal gases at 1 bar, of rigid rotors with unscaled harmonic vibrations, each in one conformer. The entropy of modes under about 100 cm⁻¹ is damped by Grimme's formula. All the methods share these terms.", "rates": "Transition-state theory from the free reactants over each saddle, with Eckart's tunnelling. That is in series with their meeting, as hard spheres 5 Å across, and with the products' parting, by detailed balance with such a meeting (or for a single product, with its falling apart at kT/h). They're forward rates, in the limit of high pressure, with any complex in a steady state. An error of 10 kJ/mol changes one eightfold at 300 °C. The shared entropies' error can be tenfold too, and isn't in the spread."}, "known_errors": ["Against measurements on small molecules, ωB97M-V missed three of our five marks. Its reaction enthalpies are off by 7 kJ/mol on average (8%) in 27 cases with no transition metal, which passed, and by 20 (24%) in 14 with one, which missed. Its 16 rates of abstraction are off threefold on average, which passed. Its 12 other rates are off twentyfold, and their changes between like cases by 106%, which missed. The worst are its only two of transition metals: Ti(NMe2)4 with NH3 is ten million times too slow, for no known reason, and Fe(CO)4 with H2, which changes spin, 20,000 times too fast. Its 20 activation energies are off by 7 kJ/mol (42%), which missed. In that order CCSD(T), which lacks that Ti case, is off by 6%, 16%, elevenfold, eightfold and 21%. Four more cases have no calculated rate. Nearly all the rates are of silanes and germanes, and none is of Mo, W, Ru, Rh or Ir, nor of an exchange between centres, a silylation, an addition to an oxo or a transfer of O.", "In 47 random cases with a rate, most of them small, a separate search from other random starts gave one over ten times higher in 1 (2%), by 300,000 times, and over ten times lower in 2.", "DFT refines only the potential's lowest saddle for a stage, unless that fails. "], "molecules": {"Pt(MeCp)(CH3)3": {"spin": "singlet", "reacting_bonds": ["Pt–C 2.05 Å, order 0.95"], "charges_e": ["Pt +0.49"], "dipole_D": 1.75, "symmetry_number": 1}, "HN(CH3)2": {"spin": "singlet", "reacting_bonds": ["H–N 1.01 Å, order 0.98"], "dipole_D": 1.07, "symmetry_number": 1}, "Pt(N(CH3)2)(MeCp)(CH3)2": {"spin": "singlet", "reacting_bonds": ["Pt–N 2.03 Å, order 0.78"], "charges_e": ["Pt +0.53"], "dipole_D": 2.86, "symmetry_number": 1}, "CH4": {"spin": "singlet", "reacting_bonds": ["H–C 1.10 Å, order 1.00"], "dipole_D": 0.0, "symmetry_number": 12}}, "reaction_enthalpy_at_298_K_kJ_mol": {"ωB97M-V": 19.7, "PW6B95-D3(BJ)": 16.9, "PBE0-D3(BJ)": 21.3, "r²SCAN-D4": 11.1, "range": "10.2 kJ/mol, 59% of their mean size", "signs": "agree"}, "of_which_zero_point_kJ_mol": -4.4, "reaction_entropy_at_298_K_J_mol_K": -53.6, "ωB97M-V_reaction_free_energy_at_1_bar_kJ_mol": {"100 °C": 39.2, "200 °C": 43.7, "300 °C": 48.0, "400 °C": 52.2}, "paths": [{"whole_spin": "singlet", "tries": 160, "path": "The lowest found. A lower one may exist.", "stages": [{"saddle_between": "the reactants' complex and the products' complex, by descents on the potential, whose saddle is like this one", "imaginary_mode_cm-1": "1468i", "enthalpy_over_the_free_reactants_at_298_K_kJ_mol": {"ωB97M-V": 187.3, "PW6B95-D3(BJ)": 184.8, "PBE0-D3(BJ)": 164.0, "r²SCAN-D4": 148.5, "range": "38.8 kJ/mol, 23% of their mean size", "signs": "agree"}, "of_which_zero_point_kJ_mol": -12.0, "entropy_at_298_K_J_mol_K": -180.6, "parting": ["Pt–C 2.38 Å, order 0.47", "H–N 1.34 Å, order 0.35"], "forming": ["Pt–N 2.11 Å, order 0.47", "H–C 1.37 Å, order 0.53"], "charge_on_the_first_reactants_atoms_e": 0.04, "structure_Å": "Pt 0.00 0.00 0.00; C -0.10 -1.84 -0.82; H -0.13 -1.77 -1.91; H 0.79 -2.40 -0.51; H -1.01 -2.32 -0.42; C -1.96 -0.27 1.33; H -1.22 -0.69 2.03; H -2.69 -1.07 1.13; H -2.45 0.56 1.86; C 1.45 0.40 -1.37; H 0.99 0.56 -2.36; H 1.97 1.33 -1.08; H 2.20 -0.40 -1.45; C 0.94 -2.66 2.55; H 1.86 -3.16 2.21; H 0.70 -3.03 3.56; H 0.13 -3.00 1.88; C 1.08 -1.17 2.53; C 1.56 -0.40 1.36; H 2.44 -0.79 0.83; C 1.55 1.01 1.81; H 1.95 1.86 1.25; C 0.98 1.06 3.06; H 0.78 1.97 3.64; C 0.72 -0.29 3.51; H 0.26 -0.56 4.47; C -1.48 2.19 -1.23; H -0.67 2.49 -1.92; H -2.42 2.66 -1.58; H -1.25 2.61 -0.23; N -1.62 0.75 -1.12; H -1.96 0.27 0.08; C -2.06 0.11 -2.34; H -2.96 0.62 -2.75; H -1.28 0.13 -3.14; H -2.33 -0.93 -2.15"}]}], "rates": {"°C": [100, 200, 300, 400], "log10_rate_constant_cm3_per_molecule_and_s": {"ωB97M-V": [-41.3, -35.9, -32.3, -29.6], "PW6B95-D3(BJ)": [-40.9, -35.6, -32.0, -29.4], "PBE0-D3(BJ)": [-38.0, -33.3, -30.1, -27.8], "r²SCAN-D4": [-35.8, -31.6, -28.7, -26.6], "range": [5.5, 4.3, 3.6, 3.0]}, "ωB97M-V_log10_chance_per_collision": [-31.8, -26.5, -22.9, -20.3], "ωB97M-V_limited_at_300_°C_by": "a saddle", "ωB97M-V_tunnelling_factor_at_the_highest_saddle": [6.5, 2.7, 1.9, 1.6]}, "run_times": ["search over shapes, conformers and spins, with the learned potential OrbMol-v2, 2 runs (26 to 31 atoms): 144 to 296 s each on 16 vCPUs (AMD EPYC).", "ωB97X-D3(BJ) relaxations and vibrations, and single points in four functionals, in PySCF (26 atoms): 2,424 s on 8 vCPUs (Intel Xeon).", "search over shapes, conformers and spins, with the learned potential OrbMol-v2, 2 runs (5 to 10 atoms): 9 to 25 s each on 4 vCPUs (AMD EPYC, Intel Xeon).", "ωB97X-D3(BJ) relaxations and vibrations, and single points in four functionals, in PySCF, 2 runs (5 to 10 atoms): 15 to 95 s each on 4 vCPUs (AMD EPYC).", "ωB97X-D3(BJ) relaxations and vibrations, and single points in four functionals, in PySCF (31 atoms): 3,138 s on 16 vCPUs (AMD EPYC).", "search for a reaction's path, with the learned potential OrbMol-v2, 2 runs (36 atoms): 2,615 to 2,690 s each on 16 vCPUs (AMD EPYC).", "ωB97X-D3(BJ) saddle search and vibrations, and single points in four functionals, in PySCF (36 atoms): 5,623 s on 16 vCPUs (AMD EPYC)."]}